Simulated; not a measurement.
{"material": "R32 Ni₃Se₂(10-11) on Ia-3 Gd₂O₃(110)", "family": "metals on semiconductors and insulators", "design": {"substrate": "Gd2O3", "film": "Ni3Se2", "fit": 1}, "method": "One abrupt interface between two stoichiometric slabs in vacuum, at 0 K, with the film strained to the substrate. Indices are on the axes of each space group's standard setting. Each crystal was relaxed beforehand in r²SCAN+rVV10 in VASP. The learned potential PET-MAD ranked its faces and endings, and with D3 chose the arrangement, and but for magnetic metals and some other magnets set the film's thinning and inner displacements and each slab's far face, which DFT holds as they are. r²SCAN+rVV10 in our DFT code (PAW, 480 eV, dipole correction) relaxed up to 6 Å on each side of the interface, and the same atoms of each slab alone, for up to three pairs of endings. The values are those of the pair with the highest work of separation less the cost of its two cuts, which is the potential's less what the bare slabs gain in DFT. Band edges are those of the unstrained bulk crystals in HSE06, plus any spin–orbit shift from r²SCAN in VASP, lined up by the atoms' potentials in each slab's middle, and followed to the interface along any field there.", "check_against_measurements": {"summary": "The barriers were compared with published measurements on 249 pairs, whatever face was measured and with a pair's two barriers related by its measured gap, and were 0.45 eV off for electrons and 0.53 for holes (root mean square), with the largest misses on wide gaps. Their differences between two substrates under one metal beat predicting none, though for electrons only narrowly without the gaps of over 5 eV, but those between two metals on one substrate didn't: they were 0.44 eV off against 0.38, though 70% of those measured at 0.2 eV or more had the right sign. The works were compared with those of 62 pairs, mostly from liquid drops on ceramics or glass and then raised by 28% (the median by which the solid metals' calculated surface energies exceed their liquids' measured surface tensions), and were 0.76 J/m² too high on average, most of all on nitrides, SiC and diamond, and their differences were worse than predicting none (1.04 against 0.54 J/m²). The dipole is unchecked. Where two metals' barriers were calculated to differ by 0.65 eV or more, the measured difference was typically a third of that, so a ranking of metals is the calculation's, and may not hold in real contacts. The 25 electron barriers that were calculated at 0.6 eV or less, with 1.5 eV or more for holes, were 0.5 eV too low on average. About a fifth of the library was added after this comparison: most of its magnets, ordered alloys and semimetals, every crystal of over 24 atoms, and those with Pr, Nd or a noble gas. Eleven electron barriers with those metals, seven of them Cr's, were then 0.77 eV off, or 0.43 without Cr on BN, which was 2.2 eV too low. Three more were stopped unfinished.", "properties": {"electron barrier": {"bar": "missed, with an error in a change of substrate of 0.63 eV, against a bar of 0.40 and 1.31 for predicting no change", "least_change_taken_as_resolved": "0.65 eV"}, "hole barrier": {"bar": "missed, with an error in a change of substrate of 0.80 eV, against a bar of 0.40 and 1.71 for predicting no change", "least_change_taken_as_resolved": "0.8 eV"}}, "failed": {"a barrier's change between two metals on one substrate": "an error of 0.44 eV, against a bar of 0.40 and 0.38 for predicting no change", "work of separation": "an error in a change of 1.04 J/m², against a bar of 0.45 and 0.54 for predicting no change"}}, "known_limit": "Against measurements of liquid metals on crystals with a gap, this method's works of separation did worse than predicting no change. They are those of ideal, clean faces, and can be many times the measured ones, above all on diamond, SiC and nitrides. Where our DFT code holds a lanthanide's 4f shell in the core, it uses pslibrary's PAW files with an added f projector. That projector was set by agreement with VASP, so a repeat in VASP isn't wholly independent.", "warnings": ["The 4f electrons of Gd are held in the core, as for a trivalent atom, by pslibrary's PAW files with an added f projector that was set by agreement with VASP.", "Only those faces of Gd₂O₃ that have small cells were tried, so it may have one of lower energy.", "Nothing tests how far the two crystals would react in time, or whether this interface could be grown. Other faces, endings or oxygen contents can give very different values."], "caution": "Some of these results are doubtful; see the notes after them.", "substrate": {"formula": "Gd2O3", "space_group": "Ia-3", "lattice_lengths_A": [10.717, 10.717, 10.717], "face": "(110)", "cells_in_the_ending": 1, "outer_planes_before_relaxing": "GdO₃, Gd₃O₂ at 0.4 Å, O at 0.6 Å, Gd₃O₃ at 2.1 Å", "on_the_relaxed_bare_face": "each element's outermost atom lies at a depth of 0.0 Å for O and 0.2 Å for Gd", "hse06_gap_eV": 5.39, "r2scan_rvv10_gap_without_spin_orbit_coupling_eV": 4.34, "spin_orbit_coupling_included": true, "bare_ionisation_energy_eV": 5.9, "bare_electron_affinity_eV": 0.5}, "film": {"formula": "Ni3Se2", "space_group": "R32", "lattice_lengths_A": [5.96, 5.96, 7.173], "face": "(10-11)", "cells_in_the_ending": 1, "outer_planes_before_relaxing": "NiSe, Ni at 1.1 Å, NiSe at 2.1 Å", "on_the_relaxed_bare_face": "each element's outermost atom lies at a depth of 0.0 Å for Se and 0.3 Å for Ni", "note": "The lattice lengths are the unstrained crystal's, and the bare levels the strained film's.", "bare_work_function_eV": 4.63}, "fit": "9 cells of Ni₃Se₂(10-11) on 2 of Gd₂O₃(110), with [11-2-3] along [1-1-1], in 162.4 Å² and 335 atoms; the film is strained by +3.8% and −1.0% in the plane and −1.1% along its normal", "values": {"electron_barrier_eV": 2.71, "hole_barrier_eV": 2.69, "work_of_separation_J_per_m2": 0.86, "shortest_distance_across_A": 1.86, "interface_dipole_eV": 1.42}, "standard_errors": {}, "definitions": {"electron_barrier_eV": "The substrate's conduction edge less the Fermi level.", "hole_barrier_eV": "The Fermi level less the substrate's valence edge.", "work_of_separation_J_per_m2": "The energy to part the interface into two relaxed slabs, with the film still strained.", "shortest_distance_across_A": "The shortest distance between an atom of the substrate and one of the film.", "interface_dipole_eV": "How far joining raises the film's levels against the substrate's, from where a common vacuum level puts them."}, "search": ["the learned potential PET-MAD, with D3's dispersion, relaxed 32 placings of 2 pairs of endings, and has a work of separation of 0.97 J/m² for this one", "Gd₂O₃ ends, before relaxing and in one cell of its face, in GdO₃, Gd₃O₂ at 0.4 Å, O at 0.6 Å, Gd₃O₃ at 2.1 Å", "Ni₃Se₂ ends, before relaxing and in one cell of its face, in NiSe, Ni at 1.1 Å, NiSe at 2.1 Å", "Ni₃Se₂ is chiral, and the search may have laid it in either hand", "the potential has no spin, and was given Y in place of Gd"], "other_endings": ["in the same DFT with Gd₂O₃ ending in Gd₃O₃, GdO₃ at 0.4 Å, GdO₃ at 1.9 Å, Gd₃O₂ at 2.2 Å, which ranks 0.05 J/m² behind: electron barrier 2.88 eV, hole barrier 2.51 eV, dipole +1.46 eV and work of separation 0.80 J/m², with a bare ionisation energy of 5.69 eV for Gd₂O₃ and Ni–O nearest across (its joined cell's furthest atom, of Ni, moved 1.89 Å; less sure, for a rearranged joined cell)"], "bonding": "shortest distance across 1.86 Å (Ni–O, the film's atom first); contacts within 1.17 times their covalent radii and 0.7 Å of both atoms' shortest: Ni–O 3.1 per nm² at 1.86–1.97 Å, Se–Gd 6.2 per nm² at 2.93–3.68 Å, Ni–Gd 4.3 per nm² at 3.03–3.72 Å", "structure": {"cell_A": [[9.281, 0.0, 0.0], [3.094, 17.5, 0.0], [0.0, 0.0, 43.2]], "symbols": "Gd O O O Gd Gd O O O Gd O Gd O O Gd Gd O O Gd O Gd O O O Gd Gd O O O Gd O Gd O O Gd Gd O O Gd O Gd O O O Gd Gd O O O Gd O Gd O O Gd Gd O O Gd O Gd O O O Gd Gd O O O Gd O Gd O O Gd Gd O O Gd O Gd O O O Gd Gd O O O Gd O Gd O O Gd Gd O O Gd O Gd O O O Gd Gd O O O Gd O Gd O O Gd Gd O O Gd O Gd O O O Gd Gd O O O Gd O Gd O O Gd Gd O O Gd O Gd O O O Gd Gd O O O Gd O Gd O O Gd Gd O O Gd O Gd O O O Gd Gd O O O Gd O Gd O O Gd Gd O O Gd O Gd O O O Gd Gd O O O Gd O Gd O O Gd Gd O O Gd O Se Ni Ni Ni Se Se Ni Ni Ni Se Se Ni Ni Ni Se Se Ni Ni Ni Se Se Ni Ni Ni Se Se Ni Ni Ni Se Se Ni Ni Ni Se Se Ni Ni Ni Se Se Ni Ni Ni Se Se Ni Ni Ni Se Se Ni Ni Ni Se Se Ni Ni Ni Se Se Ni Ni Ni Se Se Ni Ni Ni Se Se Ni Ni Ni Se Se Ni Ni Ni Se Se Ni Ni Ni Se Se Ni Ni Ni Se Se Ni Ni Ni Se Se Ni Ni Ni Se Se Ni Ni Ni Se Se Ni Ni Ni Se Se Ni Ni Ni Se Se Ni Ni Ni Se Se Ni Ni Ni Se Se Ni Ni Ni Se Se Ni Ni Ni Se", "substrate_atoms": 200, "positions_from_the_learned_potential_A": [[1.77, 5.19, 6.76], [5.5, 8.12, 6.73], [5.23, 0.87, 6.69], [3.97, 5.2, 6.81], [4.45, 2.97, 6.95], [7.5, 7.34, 6.96], [6.57, 3.3, 7.09], [2.1, 3.13, 7.03], [8.86, 5.6, 6.92], [7.39, 1.2, 7.11], [8.52, 8.65, 8.29], [4.45, 6.7, 8.31], [2.08, 6.52, 8.43], [8.79, 2.3, 8.58], [7.77, 4.33, 8.54], [7.7, 17.49, 8.61], [6.69, 6.4, 8.71], [4.06, 2.18, 8.95], [1.71, 2.02, 8.89], [6.86, 0.11, 8.95], [7.95, 7.49, 10.31], [6.68, 3.29, 10.35], [4.11, 5.67, 10.33], [8.81, 5.33, 10.44], [1.74, 5.74, 10.52], [7.92, 1.39, 10.52], [2.07, 3.52, 10.59], [10.11, 7.92, 10.67], [0.86, 0.79, 10.69], [4.46, 3.44, 10.75], [3.95, 8.74, 12.04], [7.54, 4.51, 12.12], [6.93, 6.8, 12.13], [3.83, 1.87, 12.26], [4.64, 6.56, 12.36], [1.55, 2.19, 12.36], [8.54, 2.5, 12.45], [2.35, 6.32, 12.58], [1.74, 8.61, 12.59], [5.33, 4.38, 12.68], [7.93, 0.96, 14.01], [2.24, 3.55, 14.08], [8.43, 5.19, 14.1], [1.01, 0.88, 14.18], [7.54, 7.38, 14.25], [4.45, 3.01, 14.25], [9.77, 7.81, 14.32], [5.18, 7.49, 14.4], [5.7, 1.11, 14.42], [1.35, 5.61, 14.49], [5.45, 4.3, 15.83], [1.35, 2.32, 15.91], [8.27, 2.14, 15.92], [2.6, 6.7, 16.05], [4.64, 0.0, 16.14], [7.73, 4.38, 16.14], [3.58, 2.05, 16.24], [7.2, 6.61, 16.37], [4.83, 6.43, 16.38], [10.02, 4.45, 16.46], [4.83, 3.14, 17.8], [9.77, 7.64, 17.87], [1.01, 1.26, 17.89], [5.7, 0.94, 17.97], [7.93, 1.37, 18.04], [1.74, 5.74, 18.04], [5.18, 7.87, 18.11], [7.04, 3.56, 18.19], [3.95, 5.2, 18.21], [7.54, 7.79, 18.28], [0.84, 4.37, 19.6], [4.43, 0.14, 19.68], [3.84, 2.42, 19.7], [6.94, 6.23, 19.81], [1.56, 2.17, 19.9], [4.64, 6.54, 19.9], [2.36, 6.89, 19.97], [8.54, 1.94, 20.13], [7.93, 4.22, 20.14], [5.3, 17.5, 20.17], [1.74, 5.33, 21.54], [5.39, 7.85, 21.7], [5.32, 0.85, 21.67], [4.06, 5.23, 21.65], [4.44, 3.01, 21.86], [7.57, 7.42, 21.76], [6.67, 3.4, 21.88], [2.16, 3.11, 21.92], [8.72, 5.48, 22.01], [7.57, 1.22, 22.06], [8.54, 8.76, 23.18], [4.3, 6.74, 23.37], [2.07, 6.65, 23.22], [8.93, 2.4, 23.29], [7.75, 4.3, 23.57], [7.73, 17.45, 23.58], [6.14, 5.68, 24.12], [4.01, 2.12, 24.01], [1.73, 1.92, 23.69], [6.96, 0.05, 23.97], [7.96, 13.94, 6.76], [11.69, 16.87, 6.73], [2.13, 9.62, 6.69], [10.16, 13.95, 6.81], [10.63, 11.72, 6.95], [4.4, 16.09, 6.96], [3.48, 12.05, 7.09], [8.28, 11.88, 7.03], [5.77, 14.35, 6.92], [4.29, 9.95, 7.11], [5.42, 17.4, 8.29], [10.64, 15.45, 8.31], [8.27, 15.27, 8.43], [5.7, 11.05, 8.58], [4.68, 13.08, 8.54], [10.8, 8.74, 8.61], [3.59, 15.15, 8.71], [10.24, 10.93, 8.95], [7.89, 10.77, 8.89], [3.77, 8.86, 8.95], [4.85, 16.24, 10.31], [3.59, 12.04, 10.35], [10.3, 14.42, 10.33], [5.71, 14.08, 10.44], [7.93, 14.49, 10.52], [4.83, 10.14, 10.52], [8.26, 12.27, 10.59], [7.02, 16.67, 10.67], [7.05, 9.54, 10.69], [10.64, 12.19, 10.75], [10.14, 17.49, 12.04], [4.45, 13.26, 12.12], [3.83, 15.55, 12.13], [10.02, 10.62, 12.26], [10.83, 15.31, 12.36], [7.73, 10.94, 12.36], [5.45, 11.25, 12.45], [8.54, 15.07, 12.58], [7.93, 17.36, 12.59], [11.52, 13.13, 12.68], [4.83, 9.71, 14.01], [8.43, 12.3, 14.08], [5.33, 13.94, 14.1], [7.2, 9.63, 14.18], [4.45, 16.13, 14.25], [10.63, 11.76, 14.25], [6.68, 16.56, 14.32], [11.36, 16.24, 14.4], [2.6, 9.86, 14.42], [7.54, 14.36, 14.49], [2.35, 13.05, 15.83], [7.54, 11.07, 15.91], [5.18, 10.89, 15.92], [8.79, 15.45, 16.05], [10.83, 8.75, 16.14], [4.64, 13.13, 16.14], [9.77, 10.8, 16.24], [4.1, 15.36, 16.37], [11.02, 15.18, 16.38], [6.93, 13.2, 16.46], [11.02, 11.89, 17.8], [6.68, 16.39, 17.87], [7.2, 10.02, 17.89], [2.6, 9.69, 17.97], [4.83, 10.12, 18.04], [7.93, 14.49, 18.04], [11.36, 16.62, 18.11], [3.95, 12.31, 18.19], [10.14, 13.95, 18.21], [4.45, 16.54, 18.28], [7.03, 13.12, 19.56], [10.63, 8.89, 19.63], [9.98, 11.16, 19.61], [3.84, 14.98, 19.82], [7.73, 10.95, 19.86], [10.83, 15.33, 19.88], [8.56, 15.65, 19.95], [5.46, 10.7, 20.11], [4.86, 12.98, 20.11], [8.39, 8.74, 20.2], [7.97, 14.11, 21.5], [11.5, 16.65, 21.65], [2.23, 9.66, 21.52], [10.32, 14.01, 21.63], [10.67, 11.82, 21.67], [4.45, 16.11, 21.8], [3.61, 12.21, 21.88], [8.34, 11.89, 21.82], [5.72, 14.2, 21.95], [4.49, 9.96, 22.06], [2.44, 0.03, 23.02], [10.61, 15.47, 23.36], [8.36, 15.41, 23.15], [5.83, 11.2, 23.3], [4.73, 13.08, 23.51], [1.56, 8.75, 23.43], [3.58, 15.1, 23.69], [10.22, 11.11, 23.72], [7.96, 10.76, 23.63], [3.71, 8.82, 23.74], [2.59, 7.08, 36.51], [5.78, 9.18, 36.24], [3.44, 9.06, 35.41], [5.53, 5.59, 34.32], [5.32, 8.0, 34.32], [2.72, 7.06, 32.28], [5.83, 9.0, 32.28], [3.49, 9.04, 31.24], [5.49, 5.59, 30.2], [5.34, 7.96, 30.24], [2.75, 7.02, 28.23], [5.81, 8.97, 28.26], [3.55, 9.02, 27.22], [1.72, 7.54, 26.26], [5.45, 8.13, 26.09], [4.31, 10.97, 36.51], [7.5, 13.07, 36.24], [5.15, 12.94, 35.41], [7.24, 9.48, 34.32], [7.03, 11.89, 34.32], [4.44, 10.94, 32.28], [7.54, 12.89, 32.28], [5.21, 12.93, 31.24], [7.2, 9.49, 30.24], [7.05, 11.88, 30.21], [4.44, 10.92, 28.22], [7.51, 12.93, 28.2], [5.17, 12.89, 27.16], [10.92, 11.89, 25.23], [7.07, 12.0, 26.1], [8.09, 9.02, 36.51], [2.0, 11.13, 36.24], [8.94, 11.0, 35.41], [1.74, 7.54, 34.32], [10.82, 9.94, 34.32], [8.22, 9.0, 32.28], [2.04, 10.95, 32.28], [8.99, 10.98, 31.24], [1.69, 7.54, 30.22], [10.85, 9.93, 30.21], [8.23, 8.99, 28.23], [2.07, 10.98, 28.17], [9.04, 10.98, 27.15], [7.12, 9.68, 26.33], [10.88, 9.81, 26.27], [6.03, 14.85, 36.51], [9.22, 16.96, 36.24], [6.87, 16.83, 35.41], [8.96, 13.37, 34.32], [8.75, 15.78, 34.32], [6.16, 14.83, 32.28], [9.26, 16.78, 32.28], [6.92, 16.81, 31.24], [8.9, 13.4, 30.24], [8.78, 15.79, 30.17], [6.06, 14.87, 28.12], [9.23, 16.78, 28.08], [6.9, 16.81, 27.01], [3.74, 15.47, 25.53], [8.72, 15.67, 26.11], [9.81, 12.91, 36.51], [3.72, 15.02, 36.24], [10.65, 14.89, 35.41], [3.46, 11.42, 34.32], [3.25, 13.83, 34.32], [9.94, 12.89, 32.28], [3.76, 14.83, 32.28], [10.71, 14.87, 31.24], [3.43, 11.44, 30.23], [3.29, 13.85, 30.16], [9.92, 12.91, 28.24], [3.72, 14.86, 28.0], [10.75, 14.85, 26.96], [8.99, 13.35, 26.17], [3.14, 13.38, 26.16], [4.65, 1.24, 36.51], [7.84, 3.35, 36.24], [5.5, 3.22, 35.41], [10.68, 17.26, 34.32], [7.38, 2.16, 34.32], [4.78, 1.22, 32.28], [7.89, 3.17, 32.28], [5.55, 3.2, 31.24], [10.63, 17.26, 30.17], [7.39, 2.14, 30.2], [4.72, 1.27, 28.04], [7.84, 3.16, 28.19], [5.56, 3.26, 27.04], [3.76, 1.83, 25.92], [7.45, 2.34, 26.01], [11.53, 16.8, 36.51], [2.34, 1.4, 36.24], [9.28, 1.28, 35.41], [5.18, 15.31, 34.32], [1.88, 0.22, 34.32], [11.66, 16.78, 32.28], [2.39, 1.22, 32.28], [9.33, 1.26, 31.24], [5.13, 15.33, 30.19], [1.91, 0.22, 30.17], [11.57, 16.82, 28.0], [2.37, 1.2, 28.07], [9.3, 1.32, 27.0], [10.4, 17.37, 25.84], [1.84, 0.11, 26.05], [6.37, 5.13, 36.51], [9.56, 7.24, 36.24], [7.22, 7.11, 35.41], [9.31, 3.65, 34.32], [9.1, 6.05, 34.32], [6.5, 5.11, 32.28], [9.61, 7.06, 32.28], [7.27, 7.09, 31.24], [9.26, 3.64, 30.21], [9.11, 6.02, 30.21], [6.5, 5.16, 28.12], [9.58, 7.0, 28.19], [7.33, 7.14, 27.08], [5.59, 5.67, 25.95], [9.22, 6.12, 25.95], [0.87, 3.19, 36.51], [4.06, 5.29, 36.24], [1.72, 5.17, 35.41], [3.81, 1.7, 34.32], [3.6, 4.11, 34.32], [1.0, 3.17, 32.28], [4.11, 5.11, 32.28], [1.77, 5.15, 31.24], [3.76, 1.71, 30.17], [3.64, 4.11, 30.18], [1.01, 3.15, 28.17], [4.16, 5.13, 28.09], [1.81, 5.16, 27.13], [9.21, 3.83, 26.26], [3.68, 4.27, 26.0]], "relaxed_positions_A": [[1.77, 5.19, 6.76], [5.5, 8.12, 6.73], [5.23, 0.87, 6.69], [3.97, 5.2, 6.81], [4.45, 2.97, 6.95], [7.5, 7.34, 6.96], [6.57, 3.3, 7.09], [2.1, 3.13, 7.03], [8.86, 5.6, 6.92], [7.39, 1.2, 7.11], [8.52, 8.65, 8.29], [4.45, 6.7, 8.31], [2.08, 6.52, 8.43], [8.79, 2.3, 8.58], [7.77, 4.33, 8.54], [7.7, 17.49, 8.61], [6.69, 6.4, 8.71], [4.06, 2.18, 8.95], [1.71, 2.02, 8.89], [6.86, 0.11, 8.95], [7.95, 7.49, 10.31], [6.68, 3.29, 10.35], [4.11, 5.67, 10.33], [8.81, 5.33, 10.44], [1.74, 5.74, 10.52], [7.92, 1.39, 10.52], [2.07, 3.52, 10.59], [10.11, 7.92, 10.67], [0.86, 0.79, 10.69], [4.46, 3.44, 10.75], [3.95, 8.74, 12.04], [7.54, 4.51, 12.12], [6.93, 6.8, 12.13], [3.83, 1.87, 12.26], [4.64, 6.56, 12.36], [1.55, 2.19, 12.36], [8.54, 2.5, 12.45], [2.35, 6.32, 12.58], [1.74, 8.61, 12.59], [5.33, 4.38, 12.68], [7.93, 0.96, 14.01], [2.24, 3.55, 14.08], [8.43, 5.19, 14.1], [1.01, 0.88, 14.18], [7.54, 7.38, 14.25], [4.45, 3.01, 14.25], [9.77, 7.81, 14.32], [5.18, 7.49, 14.4], [5.7, 1.11, 14.42], [1.35, 5.61, 14.49], [5.45, 4.3, 15.83], [1.35, 2.32, 15.91], [8.27, 2.14, 15.92], [2.6, 6.7, 16.05], [4.64, 0.0, 16.14], [7.73, 4.38, 16.14], [3.58, 2.05, 16.24], [7.2, 6.61, 16.37], [4.83, 6.43, 16.38], [10.02, 4.45, 16.46], [4.83, 3.14, 17.8], [9.77, 7.64, 17.87], [1.01, 1.26, 17.89], [5.7, 0.94, 17.97], [7.93, 1.37, 18.04], [1.74, 5.74, 18.04], [5.18, 7.87, 18.11], [7.04, 3.56, 18.19], [3.95, 5.2, 18.21], [7.54, 7.79, 18.28], [0.83, 4.37, 19.63], [4.44, 0.15, 19.72], [3.86, 2.44, 19.76], [6.93, 6.25, 19.84], [1.55, 2.17, 19.95], [4.64, 6.54, 19.95], [2.35, 6.88, 20.02], [8.53, 1.92, 20.17], [7.91, 4.21, 20.18], [5.32, 17.5, 20.21], [1.74, 5.34, 21.6], [5.37, 7.85, 21.77], [5.31, 0.82, 21.77], [4.06, 5.24, 21.73], [4.44, 3.0, 21.95], [7.57, 7.43, 21.81], [6.68, 3.42, 21.95], [2.14, 3.12, 22.0], [8.72, 5.5, 22.06], [7.57, 1.21, 22.15], [8.52, 8.81, 23.25], [4.31, 6.73, 23.48], [2.06, 6.63, 23.35], [8.92, 2.41, 23.4], [7.76, 4.32, 23.66], [7.73, 17.45, 23.73], [6.13, 5.66, 24.27], [4.05, 2.16, 24.13], [1.74, 1.98, 23.85], [6.98, 0.05, 24.1], [7.96, 13.94, 6.76], [11.69, 16.87, 6.73], [2.13, 9.62, 6.69], [10.16, 13.95, 6.81], [10.63, 11.72, 6.95], [4.4, 16.09, 6.96], [3.48, 12.05, 7.09], [8.28, 11.88, 7.03], [5.77, 14.35, 6.92], [4.29, 9.95, 7.11], [5.42, 17.4, 8.29], [10.64, 15.45, 8.31], [8.27, 15.27, 8.43], [5.7, 11.05, 8.58], [4.68, 13.08, 8.54], [10.8, 8.74, 8.61], [3.59, 15.15, 8.71], [10.24, 10.93, 8.95], [7.89, 10.77, 8.89], [3.77, 8.86, 8.95], [4.85, 16.24, 10.31], [3.59, 12.04, 10.35], [10.3, 14.42, 10.33], [5.71, 14.08, 10.44], [7.93, 14.49, 10.52], [4.83, 10.14, 10.52], [8.26, 12.27, 10.59], [7.02, 16.67, 10.67], [7.05, 9.54, 10.69], [10.64, 12.19, 10.75], [10.14, 17.49, 12.04], [4.45, 13.26, 12.12], [3.83, 15.55, 12.13], [10.02, 10.62, 12.26], [10.83, 15.31, 12.36], [7.73, 10.94, 12.36], [5.45, 11.25, 12.45], [8.54, 15.07, 12.58], [7.93, 17.36, 12.59], [11.52, 13.13, 12.68], [4.83, 9.71, 14.01], [8.43, 12.3, 14.08], [5.33, 13.94, 14.1], [7.2, 9.63, 14.18], [4.45, 16.13, 14.25], [10.63, 11.76, 14.25], [6.68, 16.56, 14.32], [11.36, 16.24, 14.4], [2.6, 9.86, 14.42], [7.54, 14.36, 14.49], [2.35, 13.05, 15.83], [7.54, 11.07, 15.91], [5.18, 10.89, 15.92], [8.79, 15.45, 16.05], [10.83, 8.75, 16.14], [4.64, 13.13, 16.14], [9.77, 10.8, 16.24], [4.1, 15.36, 16.37], [11.02, 15.18, 16.38], [6.93, 13.2, 16.46], [11.02, 11.89, 17.8], [6.68, 16.39, 17.87], [7.2, 10.02, 17.89], [2.6, 9.69, 17.97], [4.83, 10.12, 18.04], [7.93, 14.49, 18.04], [11.36, 16.62, 18.11], [3.95, 12.31, 18.19], [10.14, 13.95, 18.21], [4.45, 16.54, 18.28], [7.02, 13.12, 19.59], [10.64, 8.89, 19.67], [10.0, 11.16, 19.66], [3.84, 15.0, 19.85], [7.72, 10.95, 19.91], [10.83, 15.34, 19.92], [8.55, 15.65, 19.99], [5.44, 10.68, 20.15], [4.85, 12.98, 20.16], [8.41, 8.74, 20.24], [7.96, 14.11, 21.56], [11.49, 16.63, 21.74], [2.24, 9.64, 21.61], [10.32, 14.02, 21.7], [10.67, 11.82, 21.74], [4.45, 16.13, 21.87], [3.63, 12.23, 21.97], [8.34, 11.88, 21.89], [5.71, 14.22, 22.01], [4.49, 9.97, 22.15], [2.43, 0.1, 23.1], [10.62, 15.44, 23.48], [8.35, 15.39, 23.27], [5.84, 11.22, 23.39], [4.74, 13.11, 23.63], [1.55, 8.77, 23.54], [3.61, 15.15, 23.83], [10.25, 11.16, 23.82], [7.99, 10.81, 23.76], [3.72, 8.82, 23.87], [2.57, 7.06, 36.63], [5.76, 9.17, 36.36], [3.41, 9.04, 35.53], [5.5, 5.57, 34.43], [5.29, 7.98, 34.44], [2.7, 7.04, 32.4], [5.8, 8.98, 32.39], [3.47, 9.02, 31.36], [5.47, 5.58, 30.33], [5.32, 7.95, 30.36], [2.76, 7.0, 28.36], [5.81, 8.98, 28.37], [3.56, 8.99, 27.33], [1.75, 7.51, 26.38], [5.48, 8.14, 26.19], [4.29, 10.95, 36.63], [7.48, 13.05, 36.36], [5.13, 12.93, 35.53], [7.22, 9.46, 34.43], [7.01, 11.87, 34.44], [4.42, 10.93, 32.4], [7.52, 12.87, 32.39], [5.18, 12.91, 31.36], [7.18, 9.48, 30.36], [7.04, 11.87, 30.33], [4.43, 10.91, 28.33], [7.52, 12.94, 28.33], [5.18, 12.91, 27.31], [10.93, 11.97, 25.35], [7.05, 11.99, 26.27], [8.07, 9.0, 36.63], [1.98, 11.11, 36.36], [8.91, 10.98, 35.53], [1.72, 7.52, 34.43], [10.79, 9.93, 34.44], [8.2, 8.98, 32.4], [2.02, 10.93, 32.39], [8.97, 10.96, 31.36], [1.68, 7.52, 30.34], [10.84, 9.92, 30.33], [8.24, 8.99, 28.36], [2.07, 10.97, 28.29], [9.06, 10.97, 27.24], [7.15, 9.67, 26.44], [10.92, 9.81, 26.36], [6.01, 14.84, 36.63], [9.19, 16.94, 36.36], [6.85, 16.82, 35.53], [8.94, 13.35, 34.43], [8.73, 15.76, 34.44], [6.13, 14.82, 32.4], [9.24, 16.76, 32.39], [6.9, 16.8, 31.36], [8.89, 13.39, 30.36], [8.78, 15.79, 30.29], [6.06, 14.88, 28.24], [9.25, 16.77, 28.2], [6.94, 16.82, 27.15], [3.65, 15.53, 25.69], [8.74, 15.65, 26.24], [9.79, 12.89, 36.63], [3.69, 15.0, 36.36], [10.63, 14.87, 35.53], [3.44, 11.41, 34.43], [3.23, 13.81, 34.44], [9.91, 12.87, 32.4], [3.74, 14.82, 32.39], [10.68, 14.85, 31.36], [3.41, 11.43, 30.35], [3.27, 13.84, 30.29], [9.92, 12.9, 28.35], [3.72, 14.9, 28.12], [10.75, 14.84, 27.08], [8.98, 13.33, 26.27], [3.17, 13.37, 26.29], [4.63, 1.23, 36.63], [7.82, 3.33, 36.36], [5.48, 3.21, 35.53], [10.66, 17.24, 34.43], [7.36, 2.15, 34.44], [4.76, 1.2, 32.4], [7.87, 3.15, 32.39], [5.53, 3.19, 31.36], [10.62, 17.25, 30.3], [7.39, 2.13, 30.31], [4.74, 1.27, 28.17], [7.85, 3.18, 28.3], [5.58, 3.26, 27.15], [3.82, 1.84, 26.06], [7.48, 2.32, 26.13], [11.51, 16.78, 36.63], [2.32, 1.39, 36.36], [9.26, 1.26, 35.53], [5.16, 15.3, 34.43], [1.86, 0.2, 34.44], [11.63, 16.76, 32.4], [2.37, 1.21, 32.39], [9.31, 1.24, 31.36], [5.11, 15.32, 30.31], [1.9, 0.21, 30.29], [11.58, 16.83, 28.11], [2.39, 1.2, 28.19], [9.33, 1.31, 27.1], [10.51, 17.33, 25.97], [1.9, 0.1, 26.17], [6.35, 5.12, 36.63], [9.54, 7.22, 36.36], [7.2, 7.09, 35.53], [9.29, 3.63, 34.43], [9.07, 6.04, 34.44], [6.48, 5.09, 32.4], [9.59, 7.04, 32.39], [7.25, 7.07, 31.36], [9.25, 3.63, 30.33], [9.1, 6.01, 30.33], [6.5, 5.17, 28.25], [9.6, 7.01, 28.3], [7.34, 7.15, 27.19], [5.61, 5.66, 26.12], [9.22, 6.11, 26.1], [0.85, 3.17, 36.63], [4.04, 5.28, 36.36], [1.7, 5.15, 35.53], [3.79, 1.68, 34.43], [3.58, 4.09, 34.44], [0.98, 3.15, 32.4], [4.09, 5.09, 32.39], [1.75, 5.13, 31.36], [3.75, 1.7, 30.29], [3.62, 4.09, 30.3], [1.02, 3.13, 28.29], [4.16, 5.1, 28.24], [1.81, 5.14, 27.26], [9.24, 3.81, 26.36], [3.69, 4.26, 26.14]], "largest_force_eV_per_A": 0.042}, "notes_on_the_results": {"warnings": ["The joined cell has rearranged, moving an atom of Ni in Ni₃Se₂ by 2.1 Å, and another search could end elsewhere."]}, "run_times": ["structure search with the learned potential PET-MAD and D3 (335 atoms): 763 s on 16 vCPUs (Intel Xeon).", "r²SCAN+rVV10 potentials and edges of a bulk crystal in our DFT code (40 atoms): 15 s on 16 vCPUs (AMD EPYC).", "HSE06 band edges of a bulk crystal in our DFT code (40 atoms): 206 s on 60 vCPUs (AMD EPYC).", "r²SCAN+rVV10 relaxation of a slab in our DFT code, 3 runs (335 atoms): 6,765 to 12,288 s each on 60 vCPUs (Intel Xeon).", "r²SCAN+rVV10 single point of a slab in our DFT code, 2 runs (335 atoms): 9,267 to 10,306 s each on 60 vCPUs (Intel Xeon).", "r²SCAN+rVV10 relaxation of a slab in our DFT code, 2 runs (200 atoms): 3,257 to 3,895 s each on 16 vCPUs (Intel Xeon).", "r²SCAN+rVV10 single point of a slab in our DFT code, 2 runs (200 atoms): 2,809 to 3,235 s each on 16 vCPUs (Intel Xeon).", "r²SCAN+rVV10 relaxation of a slab in our DFT code (135 atoms): 274 s on 16 vCPUs (Intel Xeon).", "r²SCAN+rVV10 single point of a slab in our DFT code (135 atoms): 347 s on 16 vCPUs (Intel Xeon)."]}